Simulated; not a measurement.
{"formula": "Hf2Ni5Ir", "space_group": "Pbam", "property": "magnetic ground state among collinear orders", "method": {"name": "r²SCAN", "program": "dft", "known_error": "On metals of V to Ni other than oxides and halides in our tests, it told rightly whether a magnet has a net moment or is an antiferromagnet in 82 of 96, made strong magnets' net moments 14% too large on average, and gave moments to 13 of 22 that have no magnetic order. Its competing phases and elements may have used any of our builds. Put on one zero, their energies agreed within 0.13 meV per atom in nine of ten, but about one magnetic run in fifty ended in another state."}, "notes": ["The moments are spins alone, and a site's is that within a sphere whose radius is about 0.4 of its atom's shortest bond.", "A label such as Ni1 counts that element's sites, in the structure's order.", "The values with spin–orbit coupling rest on a further run, with no atom moved and the spins started along c. All the others leave it out."], "caution": "Some of these results are doubtful; see the notes after them.", "values": {"magnetic_order": "ferromagnetic", "kind_of_order_is_decided_in_this_method": false, "net_moment_μB_per_formula_unit": 0.19, "magnetisation_T": 0.022, "site_moments_μB": {"Ni1": 0.05, "Ni2": 0.05, "Ni3": 0.05}, "spin_polarisation_at_fermi_level_percent": -16, "with_spin_orbit": {"net_spin_moment_μB_per_formula_unit": 0.27}, "without_it_on_the_same_k_points": {"net_spin_moment_μB_per_formula_unit": 0.37}}, "structure": {"cell": {"a": 5.297, "b": 10.582, "c": 3.746}, "sites": [["Hf", "4g", 0.2542, 0.373, 0], ["Ni", "2b", 0, 0, 0.5], ["Ni", "4g", 0.2475, 0.1269, 0], ["Ni", "4h", 0.0001, 0.7514, 0.5], ["Ir", "2d", 0, 0.5, 0.5]], "relaxed_in": "r²SCAN", "starting_structure": "a guess, made by putting other elements into another crystal's structure, and relaxing or resizing it with learned potentials"}, "ground_state": {"method": "r²SCAN", "program": "dft", "energy_above_hull_meV_per_atom": 9}, "notes_on_the_results": {"notes": ["The polarisation is averaged over about 0.1 eV, and is negative since it favours the minority spin.", "The magnetic order is undecided, since no order with opposed spins was tried. The values are for parallel spins. DFT often gives a metal weak moments that the real one lacks, so this one's may not be real.", "This is the lowest state found from two collinear starts. With the two compared states relaxed and with the full k-points, the best other state, which has no moments, lies 0.1 meV per Ni or Ir atom higher.", "Its states at the Fermi level have no value with spin–orbit coupling, since the ground state and the further runs with it and without it don't all have the same net moment, which may or may not be the coupling's doing."]}}